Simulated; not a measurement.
{"formula": "Sr2Ca3P4", "space_group": "P2_1/c", "property": "band gap", "method": {"name": "HSE06, without phonons or spin–orbit coupling, but for the values that name the coupling", "program": "dft", "known_error": "In our tests on 150 semiconductors to which it gave 1 to 4 eV, HSE06 missed the measured gap by 0.3 eV on average, and was up to about 1 eV too narrow in ionic ones."}, "notes": ["HSE06's band edges were sought on its k-mesh, at points where the ground state's bands lie at or near their edges, and where its own levels pointed to a narrower gap. So a place that symmetry doesn't fix is usually taken from those bands, and is only rough.", "Coordinates of k are in the reciprocal axes of the conventional cell."], "structure": {"cell": {"a": 8.281, "b": 7.725, "c": 7.675, "beta": 113.98}, "sites": [["Sr", "4e", 0.3084, 0.1805, 0.4505], ["Ca", "2a", 0, 0, 0], ["Ca", "4e", 0.2844, 0.6518, 0.2859], ["P", "4e", 0.0054, 0.106, 0.6074], ["P", "4e", 0.3939, 0.5364, 0.6762]], "relaxed_in": "r²SCAN", "starting_structure": "a guess, made by putting other elements into another crystal's structure, and relaxing or resizing it with learned potentials"}, "values": {"band_gap_eV": 1.52, "gap_type": "indirect", "valence_top_at": "near k = (0.02, 0, −0.38)", "conduction_bottom_at": "zone-boundary point k = (0, 0.5, 0)", "least_direct_gap_eV": 1.64, "least_direct_gap_at": "near k = (0.01, 0.07, −0.41)", "band_gap_with_spin_orbit_eV": 1.52}, "ground_state": {"method": "r²SCAN", "program": "dft", "energy_above_hull_meV_per_atom": 0, "band_gap_eV": 1.11, "magnetic_order": "none"}, "notes_on_the_results": {"notes": ["Spin–orbit coupling doesn't change the gap in r²SCAN on this structure, and so is taken not to change HSE06's."]}, "run_times": {"this_property": ["HSE06 single point with band energies (18 atoms, 36 k-points, bands at 10 k-points): 29 s on 32 vCPUs (AMD EPYC).", "r²SCAN+SOC single point with band energies (18 atoms, 3×3×3 k-mesh, with a search for the band edges over many further k-points): 28 s on 16 vCPUs (AMD EPYC).", "Together these used 23 vCPU-minutes.", "Of these, the runs added for a study of the band edges with spin–orbit coupling (methods run: r²SCAN+SOC) used 7.5 vCPU-minutes.", "A calculation may also rest on runs that weren't added for it."]}}